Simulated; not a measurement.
{"series": "Paramagnetic pairs with a vacancy of O in hafnon, HfSiO₄, at the charge +2", "what_changes": "its partner (a small v is a vacancy)", "about": "These values are gathered from the members' own records, and the series may have further members that aren't given here. A pair of members is compared in the methods that have both. The methods disagree on it if two put it in opposite orders, each by more than any stated margin, and it's otherwise too close to tell if one is within that margin. Signs are counted likewise. A percentage is null where the mean size is within the margin. Agreement between methods doesn't show that they're right.", "quantities": [{"quantity": "the principal hyperfine coupling of ¹⁷⁷Hf, for the shell and along the axis where it's largest in HSE06, in MHz", "methods_and_checks": ["These are calculated by DFT in VASP, in HSE06, a dielectric-dependent PBE0, r²SCAN and PBEsol, all at HSE06's static structure, with no spin–orbit coupling. Even in the hybrids, a small isotropic part can be off by tens of per cent or more for that reason, as each record's tests on radicals show. Each cell has one k-point. For the same spin density a coupling goes as 1/S. Against measured couplings, HSE06's median error in size was 7% for nuclei other than transition-metal guests' own, which passed our check, and 39% for those, which missed it: d³ and d⁵ ions were too small, and the d⁷ and d⁸ ions of Co, Ni and Cu too large."], "members": [{"member": "B_Si, S = 1/2", "HSE06": -18.2, "DD-PBE0": -18.3, "r²SCAN": -17.7, "PBEsol": -13.6}, {"member": "La_Hf, S = 1/2", "HSE06": -19.3, "DD-PBE0": -19.7, "r²SCAN": -17.2, "PBEsol": -13.3}, {"member": "N_O, S = 1/2", "HSE06": -27.1, "DD-PBE0": -27.5, "r²SCAN": -30.3, "PBEsol": -23.5}], "agreement": {"margin": 1.0, "all methods": {"on_each_member's_sign": {"agree": 3, "disagree": 0}, "on_each_pair's_order": {"agree": 2, "disagree": 0, "too_close_to_tell": 1}}, "DD-PBE0 against HSE06": {"on_each_member's_sign": {"agree": 3, "disagree": 0}, "on_each_pair's_order": {"agree": 3, "disagree": 0}, "mean_difference": -0.3, "mean_absolute_difference_as_percent_of_the_mean_size": 1.4, "mean_absolute_difference_in_changes_between_members_as_percent_of_their_mean_size": 3.4}, "r²SCAN against HSE06": {"on_each_member's_sign": {"agree": 3, "disagree": 0}, "on_each_pair's_order": {"agree": 2, "disagree": 0, "too_close_to_tell": 1}, "mean_difference": -0.2, "mean_absolute_difference_as_percent_of_the_mean_size": 9.0, "mean_absolute_difference_in_changes_between_members_as_percent_of_their_mean_size": 59.6}, "PBEsol against HSE06": {"on_each_member's_sign": {"agree": 3, "disagree": 0}, "on_each_pair's_order": {"agree": 2, "disagree": 0, "too_close_to_tell": 1}, "mean_difference": 4.73, "mean_absolute_difference_as_percent_of_the_mean_size": 22.0, "mean_absolute_difference_in_changes_between_members_as_percent_of_their_mean_size": 27.0}}}, {"quantity": "the principal hyperfine coupling of ¹⁷O, for the shell and along the axis where it's largest in HSE06, in MHz", "methods_and_checks": ["These are calculated by DFT in VASP, in HSE06, a dielectric-dependent PBE0, r²SCAN and PBEsol, all at HSE06's static structure, with no spin–orbit coupling. Even in the hybrids, a small isotropic part can be off by tens of per cent or more for that reason, as each record's tests on radicals show. Each cell has one k-point. For the same spin density a coupling goes as 1/S. Against measured couplings, HSE06's median error in size was 7% for nuclei other than transition-metal guests' own, which passed our check, and 39% for those, which missed it: d³ and d⁵ ions were too small, and the d⁷ and d⁸ ions of Co, Ni and Cu too large."], "members": [{"member": "B_Si, S = 1/2", "HSE06": -294.0, "DD-PBE0": -302.0, "r²SCAN": -278.0, "PBEsol": -170.0}, {"member": "La_Hf, S = 1/2", "HSE06": -244.0, "DD-PBE0": -249.0, "r²SCAN": -245.0, "PBEsol": -168.0}, {"member": "N_O, S = 1/2", "HSE06": -23.2, "DD-PBE0": -23.1, "r²SCAN": -26.2, "PBEsol": -24.9}], "agreement": {"margin": 1.0, "all methods": {"on_each_member's_sign": {"agree": 3, "disagree": 0}, "on_each_pair's_order": {"agree": 3, "disagree": 0}}, "DD-PBE0 against HSE06": {"on_each_member's_sign": {"agree": 3, "disagree": 0}, "on_each_pair's_order": {"agree": 3, "disagree": 0}, "mean_difference": -4.3, "mean_absolute_difference_as_percent_of_the_mean_size": 2.3, "mean_absolute_difference_in_changes_between_members_as_percent_of_their_mean_size": 3.0}, "r²SCAN against HSE06": {"on_each_member's_sign": {"agree": 3, "disagree": 0}, "on_each_pair's_order": {"agree": 3, "disagree": 0}, "mean_difference": 4.0, "mean_absolute_difference_as_percent_of_the_mean_size": 3.6, "mean_absolute_difference_in_changes_between_members_as_percent_of_their_mean_size": 7.0}, "PBEsol against HSE06": {"on_each_member's_sign": {"agree": 3, "disagree": 0}, "on_each_pair's_order": {"agree": 3, "disagree": 0}, "mean_difference": 66.1, "mean_absolute_difference_as_percent_of_the_mean_size": 35.9, "mean_absolute_difference_in_changes_between_members_as_percent_of_their_mean_size": 46.4}}}, {"quantity": "the principal hyperfine coupling of ²⁹Si, for the shell and along the axis where it's largest in HSE06, in MHz", "methods_and_checks": ["These are calculated by DFT in VASP, in HSE06, a dielectric-dependent PBE0, r²SCAN and PBEsol, all at HSE06's static structure, with no spin–orbit coupling. Even in the hybrids, a small isotropic part can be off by tens of per cent or more for that reason, as each record's tests on radicals show. Each cell has one k-point. For the same spin density a coupling goes as 1/S. Against measured couplings, HSE06's median error in size was 7% for nuclei other than transition-metal guests' own, which passed our check, and 39% for those, which missed it: d³ and d⁵ ions were too small, and the d⁷ and d⁸ ions of Co, Ni and Cu too large."], "members": [{"member": "B_Si, S = 1/2", "HSE06": 2.82, "DD-PBE0": 2.73, "r²SCAN": 3.9, "PBEsol": 3.72}, {"member": "La_Hf, S = 1/2", "HSE06": 27.1, "DD-PBE0": 27.7, "r²SCAN": 25.7, "PBEsol": 19.9}, {"member": "N_O, S = 1/2", "HSE06": 33.5, "DD-PBE0": 33.7, "r²SCAN": 34.7, "PBEsol": 29.8}], "agreement": {"margin": 1.0, "all methods": {"on_each_member's_sign": {"agree": 3, "disagree": 0}, "on_each_pair's_order": {"agree": 3, "disagree": 0}}, "DD-PBE0 against HSE06": {"on_each_member's_sign": {"agree": 3, "disagree": 0}, "on_each_pair's_order": {"agree": 3, "disagree": 0}, "mean_difference": 0.237, "mean_absolute_difference_as_percent_of_the_mean_size": 1.4, "mean_absolute_difference_in_changes_between_members_as_percent_of_their_mean_size": 2.2}, "r²SCAN against HSE06": {"on_each_member's_sign": {"agree": 3, "disagree": 0}, "on_each_pair's_order": {"agree": 3, "disagree": 0}, "mean_difference": 0.293, "mean_absolute_difference_as_percent_of_the_mean_size": 5.8, "mean_absolute_difference_in_changes_between_members_as_percent_of_their_mean_size": 8.5}, "PBEsol against HSE06": {"on_each_member's_sign": {"agree": 3, "disagree": 0}, "on_each_pair's_order": {"agree": 3, "disagree": 0}, "mean_difference": -3.33, "mean_absolute_difference_as_percent_of_the_mean_size": 18.6, "mean_absolute_difference_in_changes_between_members_as_percent_of_their_mean_size": 26.4}}}]}